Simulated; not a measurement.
{"property": "how strain changes a point defect's energies", "host": "polar Hf0.5Zr0.5O2 with its cations ordered", "formula": "HfZrO4", "defect": "N on a site of O paired with Y on a site of Zr", "symbol": "N_O–Y_Zr", "method": "Plane-wave PAW DFT, in a supercell of 144 sites with one k-point away from Γ, Gaussian smearing of 0.01 eV and no symmetry, at 0 K and without vibrations, dispersion or spin–orbit coupling. Each charge starts from its own lowest site, structure and spin, which a search of many sites, rebonded shapes and random moves had found in r²SCAN and HSE06, without strain and with an older build. HSE06 relaxed the atoms to 0.005 eV/Å without strain, and to 0.01 at each strain of the series. DD-r²SCAN and r²SCAN each moved the atoms again, without strain. Each method has its own lattice and elastic constants, and its cutoff's middle is 510 eV in HSE06, 570 eV in DD-r²SCAN and 570 eV in r²SCAN. DD-r²SCAN is a dielectric-dependent global hybrid on r²SCAN, whose 20.5% of exact exchange is the inverse of r²SCAN's optical permittivity. Each relaxed cell was searched for lower electronic states, with an open shell's net spin held. A strained one starts from the unstrained structure and magnetic order, so another form may come lower under strain. Dipoles come from the stress less the perfect supercell's, averaged over the defect's own symmetry. Charged formation energies have Kumagai and Oba's correction, with r²SCAN's static permittivity and its slope in the strain. Their dipoles take the band edge's own slope, in place of the program's estimated offset.", "known_error": "Against measurements, and as a share of their mean size, HSE06 missed the volumes of 12 dopants in Si, Ge, GaAs and diamond by 20% on average, the pressure shifts of 16 levels in Si, Ge, GaAs and InP by 19%, and the traceless dipoles of 6 defects in Si and diamond by 26%, with every clear sign right. Most of those levels' shifts are largely the band's own. No other host was checked, and so no oxide or nitride.", "definitions": "Strain and stress are positive in tension. The conventional cell's a lies along x and its b in the plane of x and y, and tensors are listed as xx, yy, zz, yz, xz and xy. The elastic dipole is minus the formation energy's slope in the strain, with the atoms' chemical potentials fixed. The relaxation volume is that energy's slope in the pressure, where 1 Å³ is 6.24 meV/GPa. It's the crystal's change of volume at a fixed number of sites. An atom's listed neighbours are only its nearest, and may leave out bonds that are over about a tenth longer. A charged defect's values depend on where its electrons go, and have the Fermi level tied to the valence band's top unless they name the conduction band. Where a strain splits either edge, dipoles and slopes take its mean, while the series takes the highest valence state and the lowest conduction one. Under biaxial strain the crystal is a film on the named plane with a free face, and under uniaxial stress a bar along the named direction with free sides, both by linear elasticity. The values hold only for the printed form and its copies under the host's symmetry. Any form on an unlike site or along an unlike bond wasn't strained, though it can lie close in energy and have slopes of the other sign.", "notes": ["By the search it can also take the charge -2, +3, +4 and +6, at which it wasn't strained.", "All the methods share a supercell and k-point that needn't have the host's symmetry. Where an unpaired electron has nearly equal orbitals to choose from, that can pick one or turn the dipole."], "host_crystal": {"space_group": "Pc", "a_b_c_Å": {"HSE06": [5.256, 5.046, 5.072], "DD-r²SCAN": [5.242, 5.034, 5.059], "r²SCAN": [5.265, 5.051, 5.078]}, "β_in_HSE06_degrees": 90.2, "volume_per_atom_Å3": {"HSE06": 11.21, "DD-r²SCAN": 11.13, "r²SCAN": 11.25}, "bulk_modulus_GPa": {"HSE06": 215, "DD-r²SCAN": 227, "r²SCAN": 214}, "elastic_constants_in_HSE06_GPa": {"C11": 370, "C12": 141, "C13": 105, "C22": 415, "C23": 132, "C25": 3, "C33": 406, "C35": 3, "C44": 95, "C46": -2, "C55": 88, "C66": 130}, "band_gap_eV": {"HSE06": 5.63, "DD-r²SCAN": 6.36, "r²SCAN": 4.47}, "gap_under_pressure_meV_per_GPa": {"HSE06": 10.9, "DD-r²SCAN": 13.5, "r²SCAN": 13.0}, "dipole_to_add_per_unit_charge_for_the_conduction_band_in_HSE06_eV": [-0.3, 3.6, 4.3, 0.0, 0.6, 0.0]}, "states": [{"charge": 2, "net_spin_μB": 0, "structure_in_HSE06": {"point_group_within_0.1_Å": "1", "in_words": "One Y has 6 O at 2.14 to 2.32 Å, and lies on a site of Zr, which in the perfect crystal has 7 neighbours at a mean 2.16 Å. One N lies between the sites, with 2 O at 1.44 to 1.45 Å, 1 Hf at 2.10 Å and 1 Hf at 2.27 Å. A site of O, which in the perfect crystal has 3 neighbours at a mean 2.11 Å, is empty, with 1 Hf at 2.23 Å, 1 Y at 2.26 Å and 1 Hf at 2.43 Å from its middle. The host's other largest moves are O by 0.62 Å, Hf by 0.42 Å and O by 0.38 Å.", "nearest_atoms_Å": ["Y 0.70 0.83 -1.54", "N -0.73 -0.60 1.16", "O -1.12 -0.35 2.52", "O -2.00 -0.82 0.50", "Hf -1.80 1.20 1.06", "O 1.48 -1.03 -2.25", "O 2.04 1.84 -0.13", "Hf 0.99 -2.07 1.13", "O 2.25 1.86 -2.79", "O -1.18 -0.24 -2.21", "O -0.52 2.24 -2.81", "O -0.60 2.20 -0.21"]}, "Bader_charges_and_volumes_in_HSE06": "Y +2.27 e and 12.2 Å³; N -0.29 e and 9.8 Å³; the perfect host's Hf +2.78 e and 9.7 Å³; the perfect host's O -1.38 e and 11.9 Å³; the perfect host's Zr +2.74 e and 9.8 Å³", "elastic_dipole_eV": {"HSE06": [13.4, 20.0, 15.1, -0.7, -3.9, -0.1], "DD-r²SCAN": [13.4, 20.4, 15.2, -0.6, -3.9, -0.3], "r²SCAN": [13.0, 20.1, 14.9, -0.6, -3.8, -0.2]}, "relaxation_volume_Å3": {"HSE06": 11.9, "DD-r²SCAN": 11.4, "r²SCAN": 11.8}, "relaxation_volume_with_the_Fermi_level_at_the_conduction_band_Å3": {"HSE06": 15.4, "DD-r²SCAN": 15.7, "r²SCAN": 16.0}, "slopes_of_the_formation_energy": {"meV_per_%_of_biaxial_strain": {"(0 0 1)": {"HSE06": -247, "DD-r²SCAN": -246, "r²SCAN": -240}}, "meV_per_%_of_strain_under_uniaxial_stress": {"[1 0 0]": {"HSE06": -51, "DD-r²SCAN": -45, "r²SCAN": -43}}}}, {"charge": 1, "net_spin_μB": 1, "structure_in_HSE06": {"point_group_within_0.04_Å": "1", "in_words": "One Y has 6 O at 2.15 to 2.34 Å and 1 N at 2.61 Å, and lies on a site of Zr, which in the perfect crystal has 7 neighbours at a mean 2.16 Å. One N has 1 O at 1.35 Å and 2 Hf at 2.16 to 2.22 Å, and lies 0.57 Å from a site of O, which in the perfect crystal has 3 neighbours at a mean 2.11 Å. The host's other largest moves are O by 0.84 Å and Hf by 0.35 Å. The largest moments, in μB, are 0.57 on N and 0.23 on O.", "nearest_atoms_Å": ["Y 0.56 0.64 -1.00", "N -0.56 -0.64 0.98", "O -1.87 -0.93 0.78", "O 1.39 -1.19 -1.75", "Hf -1.83 0.95 1.70", "O 1.94 1.69 0.36", "Hf 0.89 -2.21 1.57", "O -0.61 2.06 -2.29", "O -1.27 -0.45 -1.82", "O 2.14 1.71 -2.28", "O -0.72 2.05 0.35"]}, "Bader_charges_and_volumes_in_HSE06": "Y +2.27 e and 11.7 Å³; N -0.59 e and 11.3 Å³", "elastic_dipole_eV": {"HSE06": [10.2, 19.5, 17.3, 4.4, -4.3, -0.3], "DD-r²SCAN": [10.5, 20.1, 17.5, 4.6, -4.4, -0.6], "r²SCAN": [9.9, 19.4, 16.9, 4.3, -4.3, -0.4]}, "relaxation_volume_Å3": {"HSE06": 11.4, "DD-r²SCAN": 11.2, "r²SCAN": 11.3}, "relaxation_volume_with_the_Fermi_level_at_the_conduction_band_Å3": {"HSE06": 13.2, "DD-r²SCAN": 13.3, "r²SCAN": 13.4}, "slopes_of_the_formation_energy": {"meV_per_%_of_biaxial_strain": {"(0 0 1)": {"HSE06": -196, "DD-r²SCAN": -200, "r²SCAN": -191}}, "meV_per_%_of_strain_under_uniaxial_stress": {"[1 0 0]": {"HSE06": -17, "DD-r²SCAN": -12, "r²SCAN": -11}}}}, {"charge": 0, "net_spin_μB": 0, "structure_in_HSE06": {"point_group_within_0.1_Å": "1", "in_words": "One Y has 6 O at 2.15 to 2.39 Å and 1 N at 2.40 Å, and lies on a site of Zr, which in the perfect crystal has 7 neighbours at a mean 2.16 Å. One N has 1 O at 1.51 Å and 2 Hf at 2.13 to 2.14 Å, and lies 0.53 Å from a site of O, which in the perfect crystal has 3 neighbours at a mean 2.11 Å. The host's other largest moves are O by 0.71 Å.", "nearest_atoms_Å": ["Y 0.51 0.62 -0.90", "N -0.51 -0.62 0.88", "O -1.98 -0.97 0.84", "Hf 0.83 -2.11 1.61", "Hf -1.78 0.90 1.70", "O 1.43 -1.14 -1.75", "O 1.95 1.72 0.41", "O -1.27 -0.42 -1.84", "O -0.61 2.09 -2.25", "O -0.72 2.12 0.41", "O 2.15 1.74 -2.24"]}, "Bader_charges_and_volumes_in_HSE06": "Y +2.26 e and 11.6 Å³; N -1.05 e and 12.1 Å³", "elastic_dipole_eV": {"HSE06": [5.0, 19.5, 17.6, 3.0, -3.4, 0.3], "DD-r²SCAN": [5.0, 20.2, 18.1, 3.2, -3.5, 0.0], "r²SCAN": [4.7, 19.3, 17.4, 3.0, -3.5, 0.1]}, "relaxation_volume_Å3": {"HSE06": 10.0, "DD-r²SCAN": 10.0, "r²SCAN": 10.0}, "slopes_of_the_formation_energy": {"meV_per_%_of_biaxial_strain": {"(0 0 1)": {"HSE06": -142, "DD-r²SCAN": -143, "r²SCAN": -136}}, "meV_per_%_of_strain_under_uniaxial_stress": {"[1 0 0]": {"HSE06": 36, "DD-r²SCAN": 44, "r²SCAN": 42}}}}], "levels": [{"transition": "(+2/+1)", "above_the_valence_band_eV": {"HSE06": 1.84, "DD-r²SCAN": 2.0, "r²SCAN": 0.91}, "growth_of_its_distance_from_the_valence_band_meV_per_GPa": {"HSE06": -3, "DD-r²SCAN": -1, "r²SCAN": -3}, "growth_of_its_distance_from_the_conduction_band_meV_per_GPa": {"HSE06": 14, "DD-r²SCAN": 15, "r²SCAN": 16}}, {"transition": "(+1/0)", "above_the_valence_band_eV": {"HSE06": 2.01, "DD-r²SCAN": 2.39, "r²SCAN": 1.24}, "growth_of_its_distance_from_the_valence_band_meV_per_GPa": {"HSE06": -9, "DD-r²SCAN": -8, "r²SCAN": -8}, "growth_of_its_distance_from_the_conduction_band_meV_per_GPa": {"HSE06": 20, "DD-r²SCAN": 21, "r²SCAN": 21}}], "agreement_of_the_methods": "Each of the defect's volumes and slopes has 3 methods. Of the 14 that aren't close to zero, they agree on every sign, and their range is a median 5% of the largest size. They agree on the order of the charges' volumes.", "series_in_HSE06": {"hydrostatic_pressure": {"volume_change_%": [-1.5, 0.0, 1.5], "pressure_GPa": [3.38, 0.0, -3.06], "band_gap_eV": [5.668, 5.627, 5.598], "charge_+2": {"change_in_formation_energy_meV": [236, 0, -240], "the_same_at_the_conduction_band_meV": [319, 0, -297], "mean_distance_from_Y_to_its_6_nearest_O_Å": [2.224, 2.235, 2.246], "mean_distance_from_N_to_its_2_nearest_O_Å": [1.441, 1.443, 1.444]}, "charge_+1": {"change_in_formation_energy_meV": [230, 0, -227], "the_same_at_the_conduction_band_meV": [272, 0, -256], "mean_distance_from_Y_to_its_6_nearest_O_Å": [2.24, 2.252, 2.265], "mean_distance_from_N_to_its_1_nearest_O_Å": [1.353, 1.353, 1.352]}, "charge_0": {"change_in_formation_energy_meV": [204, 0, -198], "mean_distance_from_Y_to_its_6_nearest_O_Å": [2.265, 2.279, 2.294], "mean_distance_from_N_to_its_1_nearest_O_Å": [1.511, 1.51, 1.508]}, "(+2/+1)_above_the_valence_band_eV": [1.838, 1.844, 1.857], "(+1/0)_above_the_valence_band_eV": [1.988, 2.014, 2.043]}, "biaxial_strain_on_(0 0 1)": {"strain_%": [-2.0, -1.0, 0.0, 1.0, 2.0], "stress_GPa": [-10.21, -4.89, 0.0, 4.36, 8.01], "volume_change_per_unit_strain": 1.42, "band_gap_eV": [5.648, 5.638, 5.627, 5.625, 5.643], "rise_of_the_valence_top_beyond_its_mean_slope_meV": [0, -1, 0, -4, -19], "charge_+2": {"change_in_formation_energy_meV": [482, 242, 0, -248, -504], "the_same_at_the_conduction_band_meV": [525, 265, 0, -252, -471], "mean_distance_from_Y_to_its_6_nearest_O_Å": [2.211, 2.223, 2.235, 2.247, 2.26], "mean_distance_from_N_to_its_2_nearest_O_Å": [1.439, 1.441, 1.443, 1.443, 1.444]}, "charge_+1": {"change_in_formation_energy_meV": [399, 197, 0, -192, -375], "the_same_at_the_conduction_band_meV": [420, 209, 0, -193, -359], "mean_distance_from_Y_to_its_6_nearest_O_Å": [2.226, 2.239, 2.252, 2.266, 2.28], "mean_distance_from_N_to_its_1_nearest_O_Å": [1.351, 1.352, 1.353, 1.354, 1.354]}, "charge_0": {"change_in_formation_energy_meV": [277, 142, 0, -140, -269], "mean_distance_from_Y_to_its_6_nearest_O_Å": [2.251, 2.265, 2.279, 2.294, 2.31], "mean_distance_from_N_to_its_1_nearest_O_Å": [1.512, 1.511, 1.51, 1.508, 1.506]}, "(+2/+1)_above_the_valence_band_eV": [1.76, 1.799, 1.844, 1.901, 1.973], "(+1/0)_above_the_valence_band_eV": [1.893, 1.958, 2.014, 2.065, 2.12]}, "uniaxial_stress_along_[1 0 0]": {"strain_%": [-1.0, 0.0, 1.0], "stress_GPa": [-3.24, 0.0, 2.98], "volume_change_per_unit_strain": 0.55, "band_gap_eV": [5.607, 5.627, 5.648], "charge_+2": {"change_in_formation_energy_meV": [51, 0, -51], "the_same_at_the_conduction_band_meV": [11, 0, -9], "mean_distance_from_Y_to_its_6_nearest_O_Å": [2.233, 2.235, 2.237], "mean_distance_from_N_to_its_2_nearest_O_Å": [1.442, 1.443, 1.443]}, "charge_+1": {"change_in_formation_energy_meV": [16, 0, -16], "the_same_at_the_conduction_band_meV": [-3, 0, 5], "mean_distance_from_Y_to_its_6_nearest_O_Å": [2.249, 2.252, 2.256], "mean_distance_from_N_to_its_1_nearest_O_Å": [1.353, 1.353, 1.352]}, "charge_0": {"change_in_formation_energy_meV": [-39, 0, 34], "mean_distance_from_Y_to_its_6_nearest_O_Å": [2.275, 2.279, 2.283], "mean_distance_from_N_to_its_1_nearest_O_Å": [1.51, 1.51, 1.509]}, "(+2/+1)_above_the_valence_band_eV": [1.81, 1.844, 1.879], "(+1/0)_above_the_valence_band_eV": [1.958, 2.014, 2.064]}}, "run_times": ["HSE06 relaxation and search for lower states of the perfect supercell, in the DFT code (144 atoms): 38 s on one H100.", "HSE06 relaxation and search for lower states, in the DFT code, 3 runs (144 atoms): 38 to 41 s each on one H100.", "HSE06 relaxations and searches for lower states under strain of the perfect supercell, in the DFT code, 2 runs (144 atoms): 71 to 140 s each on one H200.", "HSE06 relaxations and searches for lower states under strain of the perfect supercell, in the DFT code (144 atoms): 72 s on one H100.", "HSE06 relaxations and searches for lower states under strain, in the DFT code, 3 runs (144 atoms): 273 to 373 s each on one H100.", "DD-r²SCAN relaxation and search for lower states of the perfect supercell, in the DFT code (144 atoms): 51 s on one H100.", "DD-r²SCAN relaxation and search for lower states, in the DFT code, 3 runs (144 atoms): 51 to 56 s each on one H100.", "r²SCAN relaxation and search for lower states of the perfect supercell, in the DFT code (144 atoms): 185 s on 8 vCPUs (AMD EPYC).", "r²SCAN relaxation and search for lower states, in the DFT code, 3 runs (144 atoms): 281 to 398 s each on 8 vCPUs (AMD EPYC 9755)."]}